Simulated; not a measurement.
{"series": "Adsorption of OHx on graphite(0001)", "what_changes": "the number of H", "about": "These values are gathered from the members' own records, and the series may have further members that aren't given here. A pair of members is compared in the methods that have both. The methods disagree on it if two put it in opposite orders, each by more than any stated margin, and it's otherwise too close to tell if one is within that margin. Signs are counted likewise. A percentage is null where the mean size is within the margin. Agreement between methods doesn't show that they're right.", "quantities": [{"quantity": "adsorption energy, in eV", "methods_and_checks": ["Plane-wave PAW DFT, with one adsorbate in a periodic slab's cell. A learned potential proposed the poses, r²SCAN+rVV10 relaxed the best, and the other functionals took its lowest structure, which they relaxed again on metals and left as it was elsewhere, so another form may be lower in them. Each value is for the lowest structure found in which the adsorbate stays whole, counted from the clean slab and the free adsorbate, and is negative for binding. A member that reacted in every start, or in effect in its lowest structure, is missing. Reactions weren't searched for and no barrier was calculated, so a member with no remark on a lower product may be only metastable too. Members can also differ in their cell, as each one's coverage shows, and unlike surfaces in their slab's thickness and in how fully they're ended."], "members": [{"member": "O", "note": "0.8 per nm²; O bonded to the surface's C at 1.45 Å; its class is unchecked against measurements", "r²SCAN+rVV10": -1.74, "rev-vdW-DF2": -2.09, "RPBE-D3": -1.71}, {"member": "OH", "note": "0.8 per nm²; O bonded to the surface's C at 1.49 Å; its class is unchecked against measurements", "r²SCAN+rVV10": -0.59, "rev-vdW-DF2": -0.88, "RPBE-D3": -0.58}, {"member": "H2O", "note": "0.8 per nm²; no bond to the surface", "r²SCAN+rVV10": -0.14, "rev-vdW-DF2": -0.12, "RPBE-D3": -0.13}], "agreement": {"margin": 0.05, "all methods": {"on_each_member's_sign": {"agree": 3, "disagree": 0}, "on_each_pair's_order": {"agree": 3, "disagree": 0}}, "rev-vdW-DF2 against r²SCAN+rVV10": {"on_each_member's_sign": {"agree": 3, "disagree": 0}, "on_each_pair's_order": {"agree": 3, "disagree": 0}, "mean_difference": -0.207, "mean_absolute_difference_as_percent_of_the_mean_size": 26.7, "mean_absolute_difference_in_changes_between_members_as_percent_of_their_mean_size": 23.1}, "RPBE-D3 against r²SCAN+rVV10": {"on_each_member's_sign": {"agree": 3, "disagree": 0}, "on_each_pair's_order": {"agree": 3, "disagree": 0}, "mean_difference": 0.0167, "mean_absolute_difference_as_percent_of_the_mean_size": 2.0, "mean_absolute_difference_in_changes_between_members_as_percent_of_their_mean_size": 1.3}}}]}